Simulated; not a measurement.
{"title": "Ordered monolayers of R–SH (R = butyl) on bare tetragonal W₂N(001), of the β-Mo₂N type, with an N-rich top layer", "method": "Plane-wave PAW DFT in VASP 6.6.1, at 0 K with no vibrations. rev-vdW-DF2 relaxed the structures, and r²SCAN+rVV10, optB88-vdW and BEEF-vdW are single points on those. The three vdW-DFs use VASP's recommended PAW datasets at 500 eV, and r²SCAN+rVV10 harder ones at 600 eV. The single points have real-space projectors, a dipole correction and on a metal a finer mesh of k-points than the relaxations. Smearing is Gaussian, of 0.15 eV on a metal and otherwise 0.03, and energies are extrapolated to none. At each density, rigid molecules with extended chains were packed from random starts, the learned potential PET-MAD-S with D3 relaxed and varied the best of those, and DFT relaxed the lowest few. The free molecule is the lowest of up to four conformers, with its chain extended.", "known_errors": "This kind of calculation missed our marks against measured monolayers, each of which was compared at its measured density, or else at the one with the lowest energy per molecule. For 33 layers the change of work function was off by 0.5 to 0.6 eV (69 to 87%, by the functional), mostly too negative, which is about as poor as guessing one value. Only 8 of those were measured from a clean face, and there rev-vdW-DF2 was off by 0.4 eV (56%). The tilts of 22 were off by 23° (109%), mostly too large. The thicknesses of 13 were off by 18%, and the densities of 18 by 19%, both mostly too small. The energies are unchecked. A second, harder search of 55 random layers found a packing over 0.1 eV lower for 3 of them, by up to 0.3 eV (16%). It moved their changes of work function, which depend strongly on the packing, by about 0.14 eV (12%) on average, and by up to 1.6 eV. Finer k-points moved 16 layers' energies by at most 0.02 eV (0.3% on average). The layer is a perfect crystal with at most three molecules in its cell, on a flat face. So small a cell can space the heads unevenly, which overstates a layer's crowding. A real layer has disordered chains, domains and pinholes, and may rebuild the face, as thiolates do on Cu, Ag and Au by binding adatoms. The search started from the stated form of the head, with acidic protons free to move, so another form may be lower. No barrier to forming the layer, or to its falling apart, was calculated. The energies leave out the entropy that a gas loses on binding, and any solvent, so they don't by themselves say which density forms. ", "face": {"name": "bare tetragonal W₂N(001), of the β-Mo₂N type, with an N-rich top layer", "made": "The slab was cut from the bulk crystal, with 4 atomic layers. The lowest 2 are held at the bulk's places. A wide search with a learned potential then found this form, in which the second layer's N have moved up into the top one. In rev-vdW-DF2, in our DFT code and a larger cell, it's 2.9 eV per nm² lower than the relaxed cut. It keeps the lattice constants of r²SCAN+rVV10, and was relaxed again in each layer's own cell.", "caveat": "This ordered crystal is a model of the cubic phase, whose N atoms are disordered. In r²SCAN+rVV10 this slab can have weak magnetic moments, which may be an artefact of the functional. The values here are with no spin. A layer may bind the face as it was cut so much more strongly as to undo this form, which the search didn't try."}, "molecule": {"formula": "C₄H₁₀S", "smiles": "SCCCC", "R": "butyl"}, "equation": "R–SH → RS* + ½ H₂", "notation": "* marks what is on the face, and a negative energy is downhill from the clean face and the gas. A tilt is from the face's normal, and the thickness runs from the clean face's highest atom to each molecule's highest, both other than H, and is averaged over the cell's molecules. The change of work function is that of the vacuum level over the face, against that under the slab.", "layers": [{"molecules_per_nm²": 5.46, "area_per_molecule_Å²": 18.3, "molecules_in_the_cell": 1, "k_points": "10×10", "energy_of_the_equation_per_molecule_eV": {"rev-vdW-DF2": -2.13, "r²SCAN+rVV10": -2.26, "optB88-vdW": -2.25, "BEEF-vdW": -1.69}, "energy_per_area_in_rev-vdW-DF2_eV_per_nm²": -11.6, "change_of_work_function_eV": {"rev-vdW-DF2": -0.23, "r²SCAN+rVV10": 0.02, "optB88-vdW": -0.17, "BEEF-vdW": -0.08}, "work_function_of_the_clean_slab_eV": {"rev-vdW-DF2": 4.0, "r²SCAN+rVV10": 3.64, "optB88-vdW": 4.0, "BEEF-vdW": 3.95}, "tilt_of_each_tail_degrees": [25], "thickness_Å": 6.6, "gauche_bonds_within_the_cell's_tails": 0, "each_molecule's_bonds_to_the_face_Å": ["S–W 2.56, S–W 2.62"], "packings_relaxed_with_the_potential": 50, "DFT's_other_packings_above_it_eV_per_molecule": [0.0, 0.01]}, {"molecules_per_nm²": 3.64, "area_per_molecule_Å²": 27.5, "molecules_in_the_cell": 2, "k_points": "5×7", "energy_of_the_equation_per_molecule_eV": {"rev-vdW-DF2": -2.13, "r²SCAN+rVV10": -2.27, "optB88-vdW": -2.23, "BEEF-vdW": -1.67}, "energy_per_area_in_rev-vdW-DF2_eV_per_nm²": -7.8, "change_of_work_function_eV": {"rev-vdW-DF2": -0.51, "r²SCAN+rVV10": -0.32, "optB88-vdW": -0.46, "BEEF-vdW": -0.39}, "work_function_of_the_clean_slab_eV": {"rev-vdW-DF2": 4.01, "r²SCAN+rVV10": 3.65, "optB88-vdW": 4.02, "BEEF-vdW": 3.97}, "tilt_of_each_tail_degrees": [75, 37], "thickness_Å": 5.0, "gauche_bonds_within_the_cell's_tails": 0, "each_molecule's_bonds_to_the_face_Å": ["S–W 2.55, S–W 2.67", "S–W 2.56, S–W 2.64"], "packings_relaxed_with_the_potential": 62, "DFT's_other_packings_above_it_eV_per_molecule": [0.12, 0.24]}], "between_the_densities": {"molecules_per_nm²_with_the_lowest_energy_per_molecule": {"rev-vdW-DF2": 5.46, "r²SCAN+rVV10": 3.64, "optB88-vdW": 5.46, "BEEF-vdW": 5.46}, "one_density_is_within_0.05_eV_of_the_lowest_in_every_method": true, "energy_of_each_added_molecule_eV": {"from 3.64 to 5.46 per nm²": {"rev-vdW-DF2": -2.1, "r²SCAN+rVV10": -2.2, "optB88-vdW": -2.3, "BEEF-vdW": -1.7}}, "note": "An added molecule's energy is a small difference between two layers, which magnifies their errors several times."}, "structure_of_one_layer": {"molecules_per_nm²": 5.46, "cell_Å": [[3.026, -3.026, 0.0], [3.026, 3.026, 0.0], [0.0, 0.0, 30.0]], "atoms_Å": ["W 3.03 -0.00 1.00 held", "N 1.51 -1.51 1.14 held", "W 0.00 0.00 1.29 held", "W 1.51 1.51 2.96 held", "N 3.03 0.00 3.10 held", "W 1.51 -1.51 3.25 held", "W 0.00 0.03 5.08", "W 3.02 0.01 5.16", "W 4.35 1.54 7.09", "W 4.69 -1.48 7.07", "N -0.01 0.20 7.13", "N 3.00 -0.15 7.24", "S 3.04 1.81 9.28", "C 3.09 0.36 10.40", "C 2.20 0.60 11.62", "C 2.37 -0.47 12.70", "C 1.51 -0.22 13.93", "H 4.15 0.24 10.70", "H 2.80 -0.55 9.85", "H 2.43 1.59 12.05", "H 1.15 0.64 11.29", "H 2.14 -1.46 12.27", "H 3.44 -0.51 13.00", "H 1.77 0.74 14.41", "H 1.65 -1.02 14.68", "H 0.44 -0.19 13.68"]}, "run_times": ["rev-vdW-DF2 relaxation of a molecule in VASP, with the learned potential PET-MAD-S choosing the steps, 2 runs (15 atoms): 190 to 277 s each on 32 vCPUs (AMD EPYC).", "single points of a molecule in VASP, in rev-vdW-DF2, optB88-vdW, BEEF-vdW (15 atoms): 207 s on 32 vCPUs (Intel Xeon).", "single points of a molecule in VASP, in r²SCAN+rVV10 (15 atoms): 176 s on 32 vCPUs (Intel Xeon).", "rev-vdW-DF2 relaxation of a molecule in VASP, with the learned potential PET-MAD-S choosing the steps (2 atoms): 160 s on 8 vCPUs (AMD EPYC).", "single points of a molecule in VASP, in rev-vdW-DF2, optB88-vdW, BEEF-vdW (2 atoms): 206 s on 8 vCPUs (AMD EPYC).", "single points of a molecule in VASP, in r²SCAN+rVV10 (2 atoms): 183 s on 8 vCPUs (AMD EPYC).", "search over packings with the learned potential PET-MAD-S and D3 (26 atoms): 113 s on 16 vCPUs (AMD EPYC).", "rev-vdW-DF2 relaxation in VASP, with the learned potential PET-MAD-S choosing the steps, 7 runs (12 to 36 atoms): 418 to 4,142 s each on 16 vCPUs (AMD EPYC, Intel Xeon).", "single points in VASP, in rev-vdW-DF2, optB88-vdW, BEEF-vdW, 3 runs (12 to 36 atoms): 603 to 1,908 s each on 16 vCPUs (AMD EPYC, Intel Xeon).", "single points in VASP, in r²SCAN+rVV10, 4 runs (12 to 64 atoms): 775 to 6,645 s each on 32 vCPUs (AMD EPYC, Intel Xeon).", "single points in VASP, in rev-vdW-DF2, with spin (26 atoms): 445 s on 16 vCPUs (Intel Xeon).", "search over packings with the learned potential PET-MAD-S and D3 (64 atoms): 263 s on 32 vCPUs (AMD EPYC).", "rev-vdW-DF2 relaxation in VASP, with the learned potential PET-MAD-S choosing the steps, 3 runs (64 atoms): 1,363 to 3,952 s each on 32 vCPUs (AMD EPYC, Intel Xeon).", "single points in VASP, in rev-vdW-DF2, optB88-vdW, BEEF-vdW (64 atoms): 2,124 s on 32 vCPUs (AMD EPYC).", "single points in VASP, in rev-vdW-DF2, with spin (64 atoms): 893 s on 32 vCPUs (Intel Xeon)."]}